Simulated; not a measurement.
{"material": "P6₃/mmc Hf(0001) on P6₃mc InN(11-20)", "family": "metals on semiconductors and insulators", "design": {"substrate": "InN", "film": "Hf", "fit": 1}, "method": "One abrupt interface between two stoichiometric slabs in vacuum, at 0 K, with the film strained to the substrate. Indices are on the axes of each space group's standard setting. Each crystal was relaxed beforehand in r²SCAN+rVV10 in VASP. The learned potential PET-MAD ranked its faces and endings, and with D3 chose the arrangement, and but for magnetic metals and some other magnets set the film's thinning and inner displacements and each slab's far face, which DFT holds as they are. r²SCAN+rVV10 in our DFT code (PAW, 480 eV, dipole correction) relaxed up to 6 Å on each side of the interface, and the same atoms of each slab alone, for up to three pairs of endings. The values are those of the pair with the highest work of separation less the cost of its two cuts, which is the potential's less what the bare slabs gain in DFT. Band edges are those of the unstrained bulk crystals in HSE06, plus any spin–orbit shift from r²SCAN in VASP, lined up by the atoms' potentials in each slab's middle, and followed to the interface along any field there.", "check_against_measurements": {"summary": "The barriers were compared with published measurements on 249 pairs, whatever face was measured and with a pair's two barriers related by its measured gap, and were 0.45 eV off for electrons and 0.53 for holes (root mean square), with the largest misses on wide gaps. Their differences between two substrates under one metal beat predicting none, though for electrons only narrowly without the gaps of over 5 eV, but those between two metals on one substrate didn't: they were 0.44 eV off against 0.38, though 70% of those measured at 0.2 eV or more had the right sign. The works were compared with those of 62 pairs, mostly from liquid drops on ceramics or glass and then raised by 28% (the median by which the solid metals' calculated surface energies exceed their liquids' measured surface tensions), and were 0.76 J/m² too high on average, most of all on nitrides, SiC and diamond, and their differences were worse than predicting none (1.04 against 0.54 J/m²). The dipole is unchecked. Where two metals' barriers were calculated to differ by 0.65 eV or more, the measured difference was typically a third of that, so a ranking of metals is the calculation's, and may not hold in real contacts. The 25 electron barriers that were calculated at 0.6 eV or less, with 1.5 eV or more for holes, were 0.5 eV too low on average. About a fifth of the library was added after this comparison: most of its magnets, ordered alloys and semimetals, every crystal of over 24 atoms, and those with Pr, Nd or a noble gas. Eleven electron barriers with those metals, seven of them Cr's, were then 0.77 eV off, or 0.43 without Cr on BN, which was 2.2 eV too low. Three more were stopped unfinished.", "properties": {"electron barrier": {"bar": "missed, with an error in a change of substrate of 0.63 eV, against a bar of 0.40 and 1.31 for predicting no change", "least_change_taken_as_resolved": "0.65 eV"}, "hole barrier": {"bar": "missed, with an error in a change of substrate of 0.80 eV, against a bar of 0.40 and 1.71 for predicting no change", "least_change_taken_as_resolved": "0.8 eV"}}, "failed": {"a barrier's change between two metals on one substrate": "an error of 0.44 eV, against a bar of 0.40 and 0.38 for predicting no change", "work of separation": "an error in a change of 1.04 J/m², against a bar of 0.45 and 0.54 for predicting no change"}}, "known_limit": "Against measurements of liquid metals on crystals with a gap, this method's works of separation did worse than predicting no change. They are those of ideal, clean faces, and can be many times the measured ones, above all on diamond, SiC and nitrides.", "warnings": ["Nothing tests how far the two crystals would react in time, or whether this interface could be grown. Other faces, endings or oxygen contents can give very different values."], "caution": "Some of these results are doubtful; see the notes after them.", "substrate": {"formula": "InN", "space_group": "P6_3mc", "lattice_lengths_A": [3.54, 3.54, 5.723], "face": "(11-20)", "cells_in_the_ending": 1, "outer_planes_before_relaxing": "In₂N₂, In₂N₂ at 1.8 Å", "on_the_relaxed_bare_face": "each element's outermost atom lies at a depth of 0.0 Å for N and 0.2 Å for In", "hse06_gap_eV": 0.68, "r2scan_rvv10_gap_without_spin_orbit_coupling_eV": 0.04, "spin_orbit_coupling_included": true, "bare_ionisation_energy_eV": 5.95, "bare_electron_affinity_eV": 5.27}, "film": {"formula": "Hf", "space_group": "P6_3/mmc", "lattice_lengths_A": [3.183, 3.183, 5.022], "face": "(0001)", "cells_in_the_ending": 1, "outer_planes_before_relaxing": "Hf, Hf at 2.5 Å", "note": "The lattice lengths are the unstrained crystal's, and the bare levels the strained film's.", "bare_work_function_eV": 4.6}, "fit": "4 cells of Hf(0001) on 1 of InN(11-20), with [1-100] along [0001], in 35.1 Å² and 72 atoms; the film is strained by +3.8% and −3.7% in the plane and −0.6% along its normal", "values": {"electron_barrier_eV": -0.57, "hole_barrier_eV": 1.25, "work_of_separation_J_per_m2": 4.69, "shortest_distance_across_A": 2.01, "interface_dipole_eV": -0.1}, "standard_errors": {"electron_barrier_eV": 0.57, "hole_barrier_eV": 0.57, "interface_dipole_eV": 0.57}, "definitions": {"electron_barrier_eV": "The substrate's conduction edge less the Fermi level.", "hole_barrier_eV": "The Fermi level less the substrate's valence edge.", "work_of_separation_J_per_m2": "The energy to part the interface into two relaxed slabs, with the film still strained.", "shortest_distance_across_A": "The shortest distance between an atom of the substrate and one of the film.", "interface_dipole_eV": "How far joining raises the film's levels against the substrate's, from where a common vacuum level puts them.", "standard_errors": "Rough allowances for tied endings, a field in a slab, charge in r²SCAN's bands or a semimetal's gap on the k-mesh. They aren't statistical, and leave out the method's own error."}, "search": ["the learned potential PET-MAD, with D3's dispersion, relaxed 32 placings, and has a work of separation of 4.75 J/m² for this one", "InN ends, before relaxing and in one cell of its face, in In₂N₂, In₂N₂ at 1.8 Å", "Hf ends, before relaxing and in one cell of its face, in Hf, Hf at 2.5 Å"], "other_endings": [], "bonding": "shortest distance across 2.01 Å (Hf–N, the film's atom first); contacts within 1.17 times their covalent radii and 0.7 Å of both atoms' shortest: Hf–N 17.1 per nm² at 2.01–2.05 Å", "structure": {"cell_A": [[5.723, 0.0, 0.0], [0.0, 6.132, 0.0], [0.0, 0.0, 48.0]], "symbols": "In In N N In In N N In In N N In In N N In In N N In In N N In In N N In In N N In In N N In In N N In In N N In In N N In In N N Hf Hf Hf Hf Hf Hf Hf Hf Hf Hf Hf Hf Hf Hf Hf Hf Hf Hf Hf Hf", "substrate_atoms": 52, "positions_from_the_learned_potential_A": [[5.6, 3.88, 7.45], [2.74, 2.25, 7.45], [3.57, 4.13, 7.2], [0.71, 2.0, 7.2], [0.01, 0.99, 8.95], [2.87, 5.14, 8.95], [3.57, 1.03, 9.0], [0.71, 5.1, 9.0], [0.0, 4.08, 10.79], [2.87, 2.05, 10.79], [3.56, 4.1, 10.75], [0.7, 2.03, 10.75], [0.01, 1.02, 12.53], [2.87, 5.11, 12.53], [3.57, 1.02, 12.53], [0.7, 5.11, 12.53], [0.01, 4.09, 14.3], [2.87, 2.04, 14.3], [3.57, 4.09, 14.3], [0.7, 2.04, 14.3], [0.01, 1.02, 16.07], [2.87, 5.11, 16.07], [3.57, 1.02, 16.07], [0.7, 5.11, 16.07], [0.01, 4.09, 17.84], [2.87, 2.04, 17.84], [3.57, 4.09, 17.84], [0.7, 2.04, 17.84], [0.01, 1.02, 19.61], [2.87, 5.11, 19.61], [3.57, 1.02, 19.61], [0.7, 5.11, 19.61], [0.01, 4.09, 21.38], [2.87, 2.04, 21.38], [3.57, 4.09, 21.38], [0.7, 2.04, 21.38], [0.01, 1.02, 23.15], [2.87, 5.11, 23.15], [3.57, 1.02, 23.15], [0.7, 5.11, 23.15], [5.72, 4.1, 24.9], [2.86, 2.03, 24.9], [3.56, 4.09, 24.93], [0.7, 2.05, 24.94], [0.0, 1.06, 26.76], [2.86, 5.07, 26.76], [3.55, 0.97, 26.68], [0.69, 5.16, 26.68], [0.16, 3.74, 28.25], [3.03, 2.4, 28.23], [2.86, 5.34, 29.81], [5.72, 0.76, 29.79], [1.86, 0.75, 40.8], [0.82, 5.35, 38.39], [1.92, 0.75, 35.84], [0.82, 5.36, 33.32], [1.87, 0.76, 30.59], [1.86, 3.82, 40.8], [0.82, 2.29, 38.39], [1.92, 3.82, 35.84], [0.86, 2.28, 33.35], [2.0, 3.83, 30.84], [4.72, 2.28, 40.8], [3.69, 0.75, 38.39], [4.78, 2.29, 35.84], [3.67, 0.75, 33.32], [4.86, 2.27, 30.82], [4.72, 5.35, 40.8], [3.69, 3.82, 38.39], [4.78, 5.35, 35.84], [3.73, 3.82, 33.35], [4.72, 5.36, 30.63]], "relaxed_positions_A": [[5.6, 3.88, 7.45], [2.74, 2.25, 7.45], [3.57, 4.13, 7.2], [0.71, 2.0, 7.2], [0.01, 0.99, 8.95], [2.87, 5.14, 8.95], [3.57, 1.03, 9.0], [0.71, 5.1, 9.0], [0.0, 4.08, 10.79], [2.87, 2.05, 10.79], [3.56, 4.1, 10.75], [0.7, 2.03, 10.75], [0.01, 1.02, 12.53], [2.87, 5.11, 12.53], [3.57, 1.02, 12.53], [0.7, 5.11, 12.53], [0.01, 4.09, 14.3], [2.87, 2.04, 14.3], [3.57, 4.09, 14.3], [0.7, 2.04, 14.3], [0.01, 1.02, 16.07], [2.87, 5.11, 16.07], [3.57, 1.02, 16.07], [0.7, 5.11, 16.07], [0.01, 4.09, 17.84], [2.87, 2.04, 17.84], [3.57, 4.09, 17.84], [0.7, 2.04, 17.84], [0.01, 1.02, 19.61], [2.87, 5.11, 19.61], [3.57, 1.02, 19.61], [0.7, 5.11, 19.61], [0.01, 4.09, 21.38], [2.87, 2.04, 21.38], [3.57, 4.09, 21.38], [0.7, 2.04, 21.38], [0.01, 1.02, 23.15], [2.87, 5.11, 23.15], [3.57, 1.02, 23.15], [0.7, 5.11, 23.15], [5.74, 4.1, 24.92], [2.88, 2.03, 24.92], [3.57, 4.09, 24.92], [0.71, 2.04, 24.93], [0.03, 1.05, 26.76], [2.89, 5.08, 26.76], [3.58, 0.97, 26.7], [0.72, 5.16, 26.7], [0.2, 3.71, 28.25], [3.06, 2.43, 28.24], [2.78, 5.3, 29.75], [5.65, 0.79, 29.74], [1.81, 0.75, 40.75], [0.77, 5.36, 38.34], [1.87, 0.76, 35.79], [0.76, 5.38, 33.28], [1.79, 0.74, 30.54], [1.81, 3.82, 40.75], [0.77, 2.29, 38.34], [1.87, 3.82, 35.79], [0.85, 2.26, 33.33], [1.96, 3.81, 30.88], [4.67, 2.29, 40.75], [3.64, 0.76, 38.34], [4.73, 2.29, 35.79], [3.61, 0.74, 33.27], [4.83, 2.31, 30.86], [4.67, 5.35, 40.75], [3.64, 3.82, 38.34], [4.73, 5.36, 35.79], [3.73, 3.85, 33.33], [4.65, 5.38, 30.56]], "largest_force_eV_per_A": 0.038}, "notes_on_the_results": {"warnings": ["r²SCAN all but closes InN's gap, so its edges are less sure.", "The Fermi level has reached r²SCAN's own conduction band, whose carriers hold it back, so the barriers are less sure. The edges are read just behind the relaxed atoms.", "A negative barrier's size isn't reliable, since the edges were corrected after the charge had settled, and the k-mesh misses the band's extremum. It means that there is little or no barrier, and that the other is about the gap.", "The joined cell has rearranged, moving an atom of N in InN by 2.0 Å, and another search could end elsewhere.", "The crystals have begun to react or mix, and the values include that. These atoms have lost at least half of their shortest bonds to their own crystal, and are bonded to the other: 2 In of InN (from N to Hf) and 2 N of InN (from In to Hf)."]}, "run_times": ["structure search with the learned potential PET-MAD and D3 (72 atoms): 177 s on 16 vCPUs (AMD EPYC).", "r²SCAN+rVV10 potentials and edges of a bulk crystal in our DFT code (4 atoms): 4 s on 16 vCPUs (AMD EPYC).", "HSE06 band edges of a bulk crystal in our DFT code (4 atoms): 6 s on 16 vCPUs (AMD EPYC).", "r²SCAN+rVV10 relaxation of a slab in our DFT code, 3 runs (20 to 72 atoms): 100 to 339 s each on 16 vCPUs (Intel Xeon).", "r²SCAN+rVV10 single point of a slab in our DFT code, 3 runs (20 to 72 atoms): 53 to 239 s each on 16 vCPUs (Intel Xeon)."]}